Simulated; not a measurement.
{"series": "Ordered monolayers: R = octadecyl; bare β-Mo₂N(001), with an N-rich top layer; 3.69 molecules per nm²", "what_changes": "the head", "about": "These values are gathered from the members' own records, and the series may have further members that aren't given here. A pair of members is compared in the methods that have both. The methods disagree on it if two put it in opposite orders, each by more than any stated margin, and it's otherwise too close to tell if one is within that margin. Signs are counted likewise. A percentage is null where the mean size is within the margin. Agreement between methods doesn't show that they're right.", "quantities": [{"quantity": "the energy of the equation, per molecule, in eV", "methods_and_checks": ["Plane-wave PAW DFT in VASP 6.6.1, at 0 K with no vibrations. rev-vdW-DF2 relaxed the structures, and r²SCAN+rVV10, optB88-vdW and BEEF-vdW are single points on those. These calculations missed our marks against measured monolayers, as their changes of work function are off by 69 to 87%, mostly too negative, and their energies are unchecked. A second, harder search of 55 random layers found a packing over 0.1 eV lower for 3 of them, by up to 0.3 eV (16%). It moved their changes of work function, which depend strongly on the packing, by about 0.14 eV (12%) on average, and by up to 1.6 eV."], "members": [{"member": "R–COOH → RCOO* + ½ H₂", "rev-vdW-DF2": -3.49, "r²SCAN+rVV10": -3.69, "optB88-vdW": -4.17, "BEEF-vdW": -3.1}, {"member": "R–NH₂ → RNH₂*", "rev-vdW-DF2": -2.55, "r²SCAN+rVV10": -2.72, "optB88-vdW": -3.17, "BEEF-vdW": -1.73}, {"member": "R–PO(OH)₂ → RPO₃H* + ½ H₂", "rev-vdW-DF2": -4.25, "r²SCAN+rVV10": -4.57, "optB88-vdW": -4.98, "BEEF-vdW": -3.46}, {"member": "R–SH → RS* + ½ H₂", "rev-vdW-DF2": -3.06, "r²SCAN+rVV10": -3.22, "optB88-vdW": -3.68, "BEEF-vdW": -2.32}], "agreement": {"margin": 0.1, "all methods": {"on_each_member's_sign": {"agree": 4, "disagree": 0}, "on_each_pair's_order": {"agree": 6, "disagree": 0}}, "r²SCAN+rVV10 against rev-vdW-DF2": {"on_each_member's_sign": {"agree": 4, "disagree": 0}, "on_each_pair's_order": {"agree": 6, "disagree": 0}, "mean_difference": -0.213, "mean_absolute_difference_as_percent_of_the_mean_size": 6.4, "mean_absolute_difference_in_changes_between_members_as_percent_of_their_mean_size": 9.2}, "optB88-vdW against rev-vdW-DF2": {"on_each_member's_sign": {"agree": 4, "disagree": 0}, "on_each_pair's_order": {"agree": 6, "disagree": 0}, "mean_difference": -0.663, "mean_absolute_difference_as_percent_of_the_mean_size": 19.9, "mean_absolute_difference_in_changes_between_members_as_percent_of_their_mean_size": 7.1}, "BEEF-vdW against rev-vdW-DF2": {"on_each_member's_sign": {"agree": 4, "disagree": 0}, "on_each_pair's_order": {"agree": 6, "disagree": 0}, "mean_difference": 0.685, "mean_absolute_difference_as_percent_of_the_mean_size": 20.5, "mean_absolute_difference_in_changes_between_members_as_percent_of_their_mean_size": 24.2}}}, {"quantity": "the change of work function, in eV", "methods_and_checks": ["Plane-wave PAW DFT in VASP 6.6.1, at 0 K with no vibrations. rev-vdW-DF2 relaxed the structures, and r²SCAN+rVV10, optB88-vdW and BEEF-vdW are single points on those. These calculations missed our marks against measured monolayers, as their changes of work function are off by 69 to 87%, mostly too negative, and their energies are unchecked. A second, harder search of 55 random layers found a packing over 0.1 eV lower for 3 of them, by up to 0.3 eV (16%). It moved their changes of work function, which depend strongly on the packing, by about 0.14 eV (12%) on average, and by up to 1.6 eV."], "members": [{"member": "R–COOH → RCOO* + ½ H₂", "rev-vdW-DF2": -0.64, "r²SCAN+rVV10": -0.47, "optB88-vdW": -0.59, "BEEF-vdW": -0.46}, {"member": "R–NH₂ → RNH₂*", "rev-vdW-DF2": -2.05, "r²SCAN+rVV10": -1.97, "optB88-vdW": -2.04, "BEEF-vdW": -2.04}, {"member": "R–PO(OH)₂ → RPO₃H* + ½ H₂", "rev-vdW-DF2": -0.41, "r²SCAN+rVV10": -0.2, "optB88-vdW": -0.36, "BEEF-vdW": -0.23}, {"member": "R–SH → RS* + ½ H₂", "rev-vdW-DF2": -0.04, "optB88-vdW": 0.01}]}]}